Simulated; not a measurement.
{"series": "Sb clusters on bare Si(100), with buckled dimers (p(2×2))", "what_changes": "the number of atoms", "about": "These values are gathered from the members' own records, and the series may have further members that aren't given here. A pair of members is compared in the methods that have both. The methods disagree on it if two put it in opposite orders, each by more than any stated margin, and it's otherwise too close to tell if one is within that margin. Signs are counted likewise. A percentage is null where the mean size is within the margin. Agreement between methods doesn't show that they're right.", "quantities": [{"quantity": "binding of the last atom, against a lone adatom, in eV", "methods_and_checks": ["Slab DFT in our DFT code, on the lowest flat and heaped clusters that a search with learned potentials and DFT found. Each semilocal method relaxed those, and any hybrid's or VASP's values are single points. A positive binding is a gain. One that breaks or much stretches a bond of the slab counts as reacted, and is used only where no other was found, or where most clusters react. A cluster is heaped if an atom sits on top of others, or stands over 1.2 Å above one and clearly further from the slab, so an upright one counts. Any other is called flat, and can be tilted, puckered or even three-dimensional. Either may be a saddle. This method missed our own marks against measurements. In r²SCAN+rVV10, dimers' binding on metals had a median error of 47% (0.09 eV; always guessing the measured median gives 34%), too strong in 6 of 14, with the right sign in 10 of 11 changes over 0.1 eV. Lone atoms' binding, nearly all on metals, had a median error of 26% (0.53 eV; always guessing the measured median gives 15%), too strong in 21 of 26, with the right sign in 48 of 62 changes over 0.1 eV. Whether the flat cluster of six is the lower gave the observed wetting in 50 of 59 pairs, and wrongly said 'wets' in 9 and 'does not wet' in 0, while guessing that metals alone are wetted gets 50. No nitride, silica or passivated face was among these. The search can miss a form's lowest cluster, and the slab, its mesh or a sheet's cell can be too small. A search of twice the effort from another seed, on 25 random pairs whose surface mostly stays intact, ended over 0.1 eV lower for 8 of 129 structures and as much higher for 1 (by at most 1.2 eV, or 11% of that one's binding against free atoms). It found 6 forms that the first hadn't, and missed 3. With a denser mesh (and a metal one layer thicker) or a wider sheet, the binding per atom of 12 clusters of four against free atoms moved by at most 0.09 eV (2%). Heaped less flat moved by at most 0.11 eV (10% of its mean size), but for one case whose new search missed the lowest heap, by 2.0 eV."], "members": [{"member": "2 atoms", "note": "In PBEsol and rev-vdW-DF2 its lone adatom is another, from a wider search. Its own record lists doubts.", "r²SCAN+rVV10": 1.51, "PBEsol": 1.34, "rev-vdW-DF2": 1.51, "HSE06+D3(BJ)": 1.59}, {"member": "3 atoms", "note": "In PBEsol and rev-vdW-DF2 its lone adatom is another, from a wider search. Its own record lists doubts.", "r²SCAN+rVV10": -0.54, "PBEsol": -0.67, "rev-vdW-DF2": -0.36}, {"member": "4 atoms", "note": "In PBEsol and rev-vdW-DF2 its lone adatom is another, from a wider search. Its own record lists doubts.", "r²SCAN+rVV10": 1.25, "PBEsol": 1.24, "rev-vdW-DF2": 1.24}, {"member": "5 atoms", "note": "In PBEsol and rev-vdW-DF2 its lone adatom is another, from a wider search. Its own record lists doubts.", "r²SCAN+rVV10": -0.1, "PBEsol": -0.51, "rev-vdW-DF2": -0.14}, {"member": "6 atoms", "note": "In PBEsol and rev-vdW-DF2 its lone adatom is another, from a wider search. Its own record lists doubts.", "r²SCAN+rVV10": 1.28, "PBEsol": 1.48, "rev-vdW-DF2": 1.48}], "agreement": {"margin": 0.05, "all methods": {"on_each_member's_sign": {"agree": 5, "disagree": 0}, "on_each_pair's_order": {"agree": 8, "disagree": 1, "too_close_to_tell": 1}}, "PBEsol against r²SCAN+rVV10": {"on_each_member's_sign": {"agree": 5, "disagree": 0}, "on_each_pair's_order": {"agree": 8, "disagree": 1, "too_close_to_tell": 1}, "mean_difference": -0.104, "mean_absolute_difference_as_percent_of_the_mean_size": 19.7, "mean_absolute_difference_in_changes_between_members_as_percent_of_their_mean_size": 25.2}, "rev-vdW-DF2 against r²SCAN+rVV10": {"on_each_member's_sign": {"agree": 5, "disagree": 0}, "on_each_pair's_order": {"agree": 8, "disagree": 0, "too_close_to_tell": 2}, "mean_difference": 0.066, "mean_absolute_difference_as_percent_of_the_mean_size": 9.2, "mean_absolute_difference_in_changes_between_members_as_percent_of_their_mean_size": 12.2}}}, {"quantity": "heaped less flat, for the whole cluster (positive if flat is lower), in eV", "methods_and_checks": ["Slab DFT in our DFT code, on the lowest flat and heaped clusters that a search with learned potentials and DFT found. Each semilocal method relaxed those, and any hybrid's or VASP's values are single points. A positive binding is a gain. One that breaks or much stretches a bond of the slab counts as reacted, and is used only where no other was found, or where most clusters react. A cluster is heaped if an atom sits on top of others, or stands over 1.2 Å above one and clearly further from the slab, so an upright one counts. Any other is called flat, and can be tilted, puckered or even three-dimensional. Either may be a saddle. This method missed our own marks against measurements. In r²SCAN+rVV10, dimers' binding on metals had a median error of 47% (0.09 eV; always guessing the measured median gives 34%), too strong in 6 of 14, with the right sign in 10 of 11 changes over 0.1 eV. Lone atoms' binding, nearly all on metals, had a median error of 26% (0.53 eV; always guessing the measured median gives 15%), too strong in 21 of 26, with the right sign in 48 of 62 changes over 0.1 eV. Whether the flat cluster of six is the lower gave the observed wetting in 50 of 59 pairs, and wrongly said 'wets' in 9 and 'does not wet' in 0, while guessing that metals alone are wetted gets 50. No nitride, silica or passivated face was among these. The search can miss a form's lowest cluster, and the slab, its mesh or a sheet's cell can be too small. A search of twice the effort from another seed, on 25 random pairs whose surface mostly stays intact, ended over 0.1 eV lower for 8 of 129 structures and as much higher for 1 (by at most 1.2 eV, or 11% of that one's binding against free atoms). It found 6 forms that the first hadn't, and missed 3. With a denser mesh (and a metal one layer thicker) or a wider sheet, the binding per atom of 12 clusters of four against free atoms moved by at most 0.09 eV (2%). Heaped less flat moved by at most 0.11 eV (10% of its mean size), but for one case whose new search missed the lowest heap, by 2.0 eV."], "members": [{"member": "3 atoms", "note": "In PBEsol and rev-vdW-DF2 its lone adatom is another, from a wider search. Its own record lists doubts.", "r²SCAN+rVV10": 0.5, "PBEsol": 0.47, "rev-vdW-DF2": 0.48}, {"member": "4 atoms", "note": "In PBEsol and rev-vdW-DF2 its lone adatom is another, from a wider search. Its own record lists doubts.", "r²SCAN+rVV10": 0.75, "PBEsol": 0.71, "rev-vdW-DF2": 0.55, "HSE06+D3(BJ)": 0.65}, {"member": "5 atoms", "note": "In PBEsol and rev-vdW-DF2 its lone adatom is another, from a wider search. Its own record lists doubts.", "r²SCAN+rVV10": 0.63, "PBEsol": 0.31, "rev-vdW-DF2": 0.43}, {"member": "6 atoms", "note": "In PBEsol and rev-vdW-DF2 its lone adatom is another, from a wider search. Its own record lists doubts.", "r²SCAN+rVV10": 0.67, "PBEsol": 0.64, "rev-vdW-DF2": 0.56, "HSE06+D3(BJ)": 0.57}], "agreement": {"margin": 0.05, "all methods": {"on_each_member's_sign": {"agree": 4, "disagree": 0}, "on_each_pair's_order": {"agree": 3, "disagree": 1, "too_close_to_tell": 2}}, "PBEsol against r²SCAN+rVV10": {"on_each_member's_sign": {"agree": 4, "disagree": 0}, "on_each_pair's_order": {"agree": 4, "disagree": 1, "too_close_to_tell": 1}, "mean_difference": -0.105, "mean_absolute_difference_as_percent_of_the_mean_size": 16.5, "mean_absolute_difference_in_changes_between_members_as_percent_of_their_mean_size": 111.4}, "rev-vdW-DF2 against r²SCAN+rVV10": {"on_each_member's_sign": {"agree": 4, "disagree": 0}, "on_each_pair's_order": {"agree": 3, "disagree": 0, "too_close_to_tell": 3}, "mean_difference": -0.133, "mean_absolute_difference_as_percent_of_the_mean_size": 20.8, "mean_absolute_difference_in_changes_between_members_as_percent_of_their_mean_size": 79.7}, "HSE06+D3(BJ) against r²SCAN+rVV10": {"on_each_member's_sign": {"agree": 2, "disagree": 0}, "on_each_pair's_order": {"agree": 1, "disagree": 0}, "mean_difference": -0.1, "mean_absolute_difference_as_percent_of_the_mean_size": 14.1, "mean_absolute_difference_in_changes_between_members_as_percent_of_their_mean_size": 0.0}}}]}